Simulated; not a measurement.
{"reaction": "SiCl(CH3)3 + CH3C(O)OH → SiCl(CH3)2(OC(CH3)(O)) + CH4", "what": "Protolysis in the gas: the CH3C(O)O of CH3C(O)OH takes the place of CH3 on Si, and that leaves with its H.", "about": "One reaction of two uncharged molecules in the gas. The first is a precursor for atomic layer or chemical vapour deposition, a fragment of one or the product of its earlier exchanges, and the other a co-reactant, etchant, by-product or radical that it may meet. Such reactions run where doses overlap, and are only analogues of those on a surface. The reaction was listed by rule, so the same pair may react faster in another way, and its molecules may never have been made. Each is taken as a monomer, though some, such as BH3 and many of Al's, dimerise. Formulas show which atoms are joined, and no multiple bonds.", "method": {"program": "PySCF 2.15.1, in Gaussian basis sets with density fitting. Elements beyond Kr have scalar-relativistic core potentials, and lighter ones no relativity.", "search": "The learned potential OrbMol-v2 searched each molecule's shapes, conformers and spins. It sought the path from random guesses with the bonds half made, and by drawing the free molecules together, and followed each saddle down on both sides. Isomers of one complex are taken to interconvert freely.", "structures": "The lowest few forms of each molecule and the lowest path's saddles were relaxed in ωB97X-D3(BJ), in def2-TZVP with def2-SVP on C and H. So were that path's intermediates, and the reactants' complex and the deepest one where the potential binds them by over 34 kJ/mol, in one whole spin. That functional also gave the harmonic vibrations (by finite differences), the dipoles, the Mayer bond orders and the Hirshfeld charges, whose free atoms are spherical, spin-restricted Hartree–Fock ones.", "energies": "Single points on those structures in def2-TZVPD, with no counterpoise correction. ωB97M-V is the main method, and each molecule has the spin that is lowest in it. Open shells are unrestricted, and so is a singlet saddle, pair's complex or molecule with a partly filled d shell, where ωB97X-D3(BJ) finds that lower. Those states were tested for stability only in that functional, from which the others start. The d⁰ molecules of Cr, Ru and Os were tested too, unless a doubt says otherwise, but are taken as open shells only where all four functionals prefer that by 8 kJ/mol or more, since exact exchange favours it. Other singlet molecules are restricted and untested. r²SCAN has no exact exchange, and usually puts barriers too low. Spin–orbit coupling is left out, but for the levels of free O, OH and halogen atoms, which are from separate first-order PBE0 runs in our DFT code.", "CCSD(T)": "On restricted Hartree–Fock orbitals with a frozen core, in def2-TZVPP, plus MP2's change on going to def2-QZVPP. It isn't extrapolated to a complete basis. Transition metals' outer s and p shells, and the d shells of Ga to Br and In to I, are correlated in these valence bases with no counterpoise correction, which overbinds their saddles and complexes (by up to 26 kJ/mol, or 39%, in a few tests in MP2).", "thermal_terms": "Ideal gases at 1 bar, of rigid rotors with unscaled harmonic vibrations, each in one conformer. The entropy of modes under about 100 cm⁻¹ is damped by Grimme's formula. All the methods share these terms.", "rates": "Transition-state theory from the free reactants over each saddle, with Eckart's tunnelling. That is in series with their meeting, as hard spheres 5 Å across, and with the products' parting, by detailed balance with such a meeting (or for a single product, with its falling apart at kT/h). They're forward rates, in the limit of high pressure, with any complex in a steady state. An error of 10 kJ/mol changes one eightfold at 300 °C. The shared entropies' error can be tenfold too, and isn't in the spread."}, "known_errors": ["Against measurements on small molecules, ωB97M-V missed three of our five marks. Its reaction enthalpies are off by 7 kJ/mol on average (8%) in 27 cases with no transition metal, which passed, and by 20 (24%) in 14 with one, which missed. Its 16 rates of abstraction are off threefold on average, which passed. Its 12 other rates are off twentyfold, and their changes between like cases by 106%, which missed. The worst are its only two of transition metals: Ti(NMe2)4 with NH3 is ten million times too slow, for no known reason, and Fe(CO)4 with H2, which changes spin, 20,000 times too fast. Its 20 activation energies are off by 7 kJ/mol (42%), which missed. In that order CCSD(T), which lacks that Ti case, is off by 6%, 16%, elevenfold, eightfold and 21%. Four more cases have no calculated rate. Nearly all the rates are of silanes and germanes, and none is of Mo, W, Ru, Rh or Ir, nor of an exchange between centres, a silylation, an addition to an oxo or a transfer of O.", "In 47 random cases with a rate, most of them small, a separate search from other random starts gave one over ten times higher in 1 (2%), by 300,000 times, and over ten times lower in 2.", "DFT refines only the potential's lowest saddle for a stage, unless that fails. "], "molecules": {"SiCl(CH3)3": {"spin": "singlet", "reacting_bonds": ["Si–C 1.86 Å, order 1.15"], "charges_e": ["Si +0.39"], "dipole_D": 2.32, "symmetry_number": 3}, "CH3C(O)OH": {"spin": "singlet", "reacting_bonds": ["H–O 0.97 Å, order 0.95"], "dipole_D": 1.77, "symmetry_number": 1}, "SiCl(CH3)2(OC(CH3)(O))": {"spin": "singlet", "reacting_bonds": ["Si–O 1.69 Å, order 0.99; summed over that group's 2 donor atoms, 1.06"], "charges_e": ["Si +0.44"], "dipole_D": 0.93, "symmetry_number": 1}, "CH4": {"spin": "singlet", "reacting_bonds": ["H–C 1.10 Å, order 1.00"], "dipole_D": 0.0, "symmetry_number": 12}}, "reaction_enthalpy_at_298_K_kJ_mol": {"ωB97M-V": -100.1, "PW6B95-D3(BJ)": -101.2, "PBE0-D3(BJ)": -91.6, "r²SCAN-D4": -101.1, "CCSD(T)": -101.3, "range": "9.7 kJ/mol, 10% of their mean size", "signs": "agree"}, "of_which_zero_point_kJ_mol": -3.9, "reaction_entropy_at_298_K_J_mol_K": -26.4, "ωB97M-V_reaction_free_energy_at_1_bar_kJ_mol": {"100 °C": -89.7, "200 °C": -86.3, "300 °C": -82.7, "400 °C": -79.0}, "paths": [{"whole_spin": "singlet", "tries": 128, "path": "The lowest found. A lower one may exist.", "stages": [{"saddle_between": "the reactants' complex and the products' complex, by descents on the potential, whose saddle is like this one", "imaginary_mode_cm-1": "1121i", "enthalpy_over_the_free_reactants_at_298_K_kJ_mol": {"ωB97M-V": 142.2, "PW6B95-D3(BJ)": 140.7, "PBE0-D3(BJ)": 135.3, "r²SCAN-D4": 127.0, "CCSD(T)": 151.6, "range": "24.6 kJ/mol, 18% of their mean size", "signs": "agree"}, "of_which_zero_point_kJ_mol": -3.3, "entropy_at_298_K_J_mol_K": -184.2, "parting": ["Si–C 2.11 Å, order 0.68", "H–O 1.33 Å, order 0.37"], "forming": ["Si–O 1.94 Å, order 0.65; summed over that group's 2 donor atoms, 0.68", "H–C 1.32 Å, order 0.48"], "charge_on_the_first_reactants_atoms_e": 0.01, "structure_Å": "C 0.00 0.00 0.00; H 0.89 0.11 0.63; H -0.24 0.97 -0.46; H 0.21 -0.70 -0.83; Si -1.47 -0.65 0.94; C -1.68 -2.47 1.33; H -1.03 -2.84 2.13; H -2.73 -2.68 1.60; H -1.48 -3.03 0.41; C -2.79 0.84 1.63; H -2.70 1.52 2.49; H -3.82 0.75 1.27; H -2.23 1.36 0.83; Cl -2.80 -0.74 -0.81; C -0.36 -0.73 4.96; H 0.03 -1.76 5.00; H 0.51 -0.05 4.95; H -0.99 -0.55 5.83; C -1.14 -0.58 3.69; O -0.51 -0.36 2.60; O -2.40 -0.69 3.69; H -2.65 -0.13 2.51"}]}], "rates": {"°C": [100, 200, 300, 400], "log10_rate_constant_cm3_per_molecule_and_s": {"ωB97M-V": [-35.6, -31.4, -28.7, -26.7], "PW6B95-D3(BJ)": [-35.4, -31.3, -28.5, -26.6], "PBE0-D3(BJ)": [-34.6, -30.7, -28.0, -26.1], "r²SCAN-D4": [-33.5, -29.8, -27.3, -25.5], "CCSD(T)": [-36.9, -32.5, -29.5, -27.4], "range": [3.4, 2.7, 2.2, 1.9]}, "ωB97M-V_log10_chance_per_collision": [-26.2, -22.0, -19.3, -17.4], "ωB97M-V_limited_at_300_°C_by": "a saddle", "ωB97M-V_tunnelling_factor_at_the_highest_saddle": [2.5, 1.7, 1.4, 1.3]}, "run_times": ["search over shapes, conformers and spins, with the learned potential OrbMol-v2, 4 runs (5 to 17 atoms): 9 to 125 s each on 4 vCPUs (AMD EPYC, Intel Xeon).", "ωB97X-D3(BJ) relaxations and vibrations, and single points in four functionals, in PySCF, 2 runs (14 to 17 atoms): 279 to 1,114 s each on 8 vCPUs (AMD EPYC, Intel Xeon).", "ωB97X-D3(BJ) relaxations and vibrations, and single points in four functionals, in PySCF, 2 runs (5 to 8 atoms): 15 to 142 s each on 4 vCPUs (AMD EPYC).", "search for a reaction's path, with the learned potential OrbMol-v2, 2 runs (22 atoms): 766 to 1,120 s each on 16 vCPUs (AMD EPYC).", "ωB97X-D3(BJ) saddle search and vibrations, and single points in four functionals, in PySCF (22 atoms): 1,613 s on 8 vCPUs (AMD EPYC).", "CCSD(T) in a triple-zeta basis, and MP2 in that and a quadruple-zeta one, in PySCF, 2 runs (17 to 22 atoms): 1,953 to 10,233 s each on 32 vCPUs (AMD EPYC).", "CCSD(T) in a triple-zeta basis, and MP2 in that and a quadruple-zeta one, in PySCF (14 atoms): 504 s on 16 vCPUs (AMD EPYC).", "CCSD(T) in a triple-zeta basis, and MP2 in that and a quadruple-zeta one, in PySCF (8 atoms): 94 s on 8 vCPUs (AMD EPYC).", "CCSD(T) in a triple-zeta basis, and MP2 in that and a quadruple-zeta one, in PySCF (5 atoms): 7 s on 4 vCPUs (AMD EPYC)."]}